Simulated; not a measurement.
{"formula": "Li8CoN3", "space_group": "C2/m", "property": "magnetic ground state among collinear orders", "method": {"name": "r²SCAN", "program": "dft", "known_error": "On insulators without a U in our tests, it told rightly whether a magnet has a net moment or is an antiferromagnet in 124 of 135, missed measured ordered moments by 0.4 μB on average, and gave an order to 9 of 22 that really have none. Its competing phases and elements may have used any of our builds. Put on one zero, their energies agreed within 0.13 meV per atom in nine of ten, but about one magnetic run in fifty ended in another state."}, "notes": ["The moments are spins alone, and a site's is that within a sphere whose radius is about 0.4 of its atom's shortest bond.", "A label such as N2 counts that element's sites, in the structure's order."], "caution": "Some of these results are doubtful; see the notes after them.", "values": {"magnetic_order": "antiferromagnetic", "kind_of_order_is_decided_in_this_method": true, "net_moment_μB_per_formula_unit": 0.0, "site_moments_μB": {"Co": [1.59, -1.59], "N2": [0.1, -0.1]}, "list_of_orders": [{"order": "the ground state's order (spins opposed in all of the Co–Co pairs at 3.65 Å, half at 5.20 Å, half at 7.32 Å and none at 7.34 Å)", "energy_meV_per_magnetic_atom": -5.2}, {"order": "spins opposed in all of the Co–Co pairs at 3.65 Å, half at 5.20 Å, half at 7.32 Å and all at 7.34 Å", "energy_meV_per_magnetic_atom": -5.0}, {"order": "spins opposed in none of the Co–Co pairs at 3.65 Å, none at 5.20 Å, none at 7.32 Å and all at 7.34 Å", "energy_meV_per_magnetic_atom": -0.4}, {"order": "parallel spins", "energy_meV_per_magnetic_atom": 0}]}, "structure": {"cell": {"a": 9.73, "b": 3.651, "c": 7.341, "beta": 98.59}, "sites": [["Li", "4i", 0.0262, 0, 0.3661], ["Li", "4i", 0.3125, 0, 0.987], ["Li", "4i", 0.3255, 0, 0.3382], ["Li", "4i", 0.3942, 0, 0.7258], ["Co", "2a", 0, 0, 0], ["N", "2d", 0, 0.5, 0.5], ["N", "4i", 0.1587, 0, 0.1618]], "relaxed_in": "r²SCAN", "starting_structure": "a guess, made by putting other elements into another crystal's structure, and relaxing or resizing it with learned potentials"}, "ground_state": {"method": "r²SCAN", "program": "dft", "energy_above_hull_meV_per_atom": 0}, "notes_on_the_results": {"notes": ["By their coarse meshes of k-points, the list's energies can be several meV off.", "Spins are opposed in all of the Co–Co pairs at 3.65 Å and in half at 5.20 Å. The spins form alternating (110) layers, 3.4 Å apart.", "This is the lowest state found from eight collinear starts. The list's distances and energies, per Co, are from rougher runs with fewer k-points, on the structure relaxed from parallel spins. With the full k-points, and relaxed only where that promised a gain, this state lies 5.2 meV per Co below parallel spins. Relaxing this order promised next to no gain, so its structure is the one to which the parallel start relaxed. The list leaves out further states, from +3.1 up.", "Without a U, the gap in r²SCAN of a compound with moments on an open d shell can be several times too narrow."]}}